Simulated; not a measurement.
{"material": "amorphous Si₅₈Al₂₄La₉Ta₉ oxynitride with 27% N", "family": "silicate, aluminate and oxynitride glasses", "design": {"Al": 24, "Mg": 0, "Sr": 0, "La": 9, "Y": 0, "Sc": 0, "Ta": 9, "Ti": 0, "nitrogen": 27}, "nominal_atomic_percent": {"Si": 21.83, "Al": 9.04, "La": 3.39, "Ta": 3.39, "O": 45.52, "N": 16.84}, "method": "One small cell of this glass, which a learned potential quenched from the melt. r²SCAN in the DFT code relaxed the atoms without spin, in a cell whose volume the potential had set, and HSE06 was run on the result. A gap lies between a cell's highest filled and lowest empty levels at Γ, so tail and defect states count. The formation energy is from the elements' crystals and O₂ and N₂ molecules, with no correction. The quench is many orders of magnitude faster than any real melt's, and the glass has no hydrogen or pores, so a deposited film may be denser or lighter. This composition may crystallise, unmix or lose nitrogen when it is really melted.", "check_against_measurements": "None of these values has been checked against measurements.", "atoms_in_the_cell": {"Al": 8, "La": 3, "N": 13, "O": 36, "Si": 17, "Ta": 2}, "shows_crystalline_order": false, "formation_energy_ev_per_atom": -2.512, "r2scan_gap_ev": 3.279, "hse06_gap_ev": 4.352, "relaxation": {"converged": true, "steps": 8, "energy_change_ev": -0.169, "largest_force_left_ev_per_angstrom": 0.035}, "structure_from_the_learned_potential": {"cubic_cell_side_angstrom": 10.149, "positions_angstrom": {"Al": [[3.986, 4.951, 6.113], [8.996, 7.99, 5.226], [1.494, 8.872, 6.898], [4.585, 0.219, 0.711], [2.371, 4.436, 3.68], [7.3, 1.461, 1.467], [3.904, 5.615, 0.793], [8.758, 4.509, 0.27]], "La": [[3.365, 7.787, 3.726], [6.941, 7.659, 2.423], [5.735, 3.965, 2.695]], "N": [[5.289, 4.576, 10.076], [1.509, 2.437, 7.859], [6.773, 1.225, 3.335], [10.14, 4.657, 2.292], [5.621, 1.81, 0.761], [8.237, 3.031, 1.355], [7.941, 5.207, 8.804], [0.393, 4.281, 9.787], [9.21, 2.565, 7.787], [10.092, 5.116, 7.035], [7.878, 6.926, 6.306], [5.657, 8.665, 7.028], [1.306, 5.787, 4.35]], "O": [[1.314, 2.291, 1.405], [9.938, 8.379, 0.325], [8.508, 9.626, 4.664], [5.064, 9.5, 2.317], [2.618, 4.528, 1.709], [2.93, 6.862, 0.103], [3.966, 4.766, 4.305], [9.18, 7.143, 3.597], [2.537, 5.816, 6.63], [0.481, 7.621, 6.055], [2.813, 9.844, 0.897], [3.044, 8.69, 6.039], [8.056, 10.053, 1.061], [4.799, 10.108, 4.885], [3.873, 3.324, 6.664], [5.857, 7.575, 4.478], [7.695, 4.388, 3.634], [7.507, 5.77, 1.023], [1.952, 9.873, 3.589], [4.074, 1.635, 2.999], [4.847, 6.325, 2.115], [1.347, 7.24, 2.168], [1.858, 2.794, 4.006], [6.021, 7.165, 9.421], [7.478, 1.575, 5.973], [3.862, 2.47, 9.131], [6.437, 2.568, 8.313], [5.173, 9.547, 9.498], [1.746, 8.571, 8.596], [9.161, 2.139, 3.836], [3.698, 0.734, 7.192], [5.305, 5.972, 6.529], [7.546, 4.164, 6.443], [9.903, 0.493, 9.265], [7.777, 9.03, 8.844], [0.49, 0.133, 6.777]], "Si": [[0.193, 1.271, 7.868], [5.25, 0.548, 3.459], [1.058, 5.991, 6.052], [0.335, 3.752, 8.122], [8.838, 3.514, 2.891], [3.212, 2.256, 7.646], [7.626, 2.708, 7.161], [6.614, 5.68, 9.727], [8.041, 1.055, 4.513], [8.915, 9.532, 9.918], [6.184, 7.235, 6.065], [0.32, 6.275, 3.037], [8.325, 5.448, 7.128], [5.389, 2.861, 9.576], [6.177, 8.637, 8.674], [1.114, 3.907, 1.117], [4.355, 9.627, 6.396]], "Ta": [[1.778, 8.314, 0.275], [2.171, 1.372, 2.87]]}}, "structure_relaxed_by_dft": {"cubic_cell_side_angstrom": 10.149, "positions_angstrom": {"Al": [[4.003, 4.963, 6.13], [9.005, 8.005, 5.234], [1.498, 8.896, 6.855], [4.573, 0.195, 0.691], [2.394, 4.452, 3.717], [7.308, 1.441, 1.454], [3.873, 5.61, 0.763], [8.758, 4.513, 0.283]], "La": [[3.351, 7.797, 3.641], [6.969, 7.708, 2.371], [5.809, 4.003, 2.653]], "N": [[5.281, 4.563, 10.087], [1.514, 2.441, 7.864], [6.796, 1.222, 3.338], [10.112, 4.659, 2.304], [5.621, 1.787, 0.76], [8.188, 3.048, 1.374], [7.948, 5.218, 8.835], [0.393, 4.256, 9.808], [9.209, 2.56, 7.822], [10.098, 5.114, 7.051], [7.89, 6.932, 6.314], [5.661, 8.662, 7.001], [1.313, 5.805, 4.36]], "O": [[1.299, 2.281, 1.47], [9.916, 8.331, 0.277], [8.52, 9.641, 4.686], [5.07, 9.516, 2.321], [2.607, 4.514, 1.744], [2.83, 6.754, 10.146], [3.979, 4.816, 4.316], [9.174, 7.15, 3.586], [2.539, 5.801, 6.659], [0.489, 7.623, 6.053], [2.831, 9.693, 0.874], [3.052, 8.685, 6.005], [8.047, 10.018, 1.039], [4.804, 10.12, 4.88], [3.883, 3.332, 6.68], [5.908, 7.575, 4.443], [7.709, 4.396, 3.66], [7.438, 5.771, 1.06], [1.882, 9.927, 3.601], [4.068, 1.647, 3.012], [4.753, 6.421, 2.075], [1.335, 7.22, 2.14], [1.874, 2.824, 4.146], [6.025, 7.155, 9.392], [7.499, 1.585, 5.991], [3.864, 2.424, 9.137], [6.446, 2.586, 8.327], [5.211, 9.538, 9.494], [1.761, 8.607, 8.556], [9.173, 2.149, 3.85], [3.684, 0.727, 7.18], [5.328, 5.986, 6.518], [7.559, 4.173, 6.464], [9.915, 0.468, 9.258], [7.787, 9.009, 8.812], [0.488, 0.153, 6.756]], "Si": [[0.2, 1.274, 7.878], [5.264, 0.563, 3.461], [1.067, 5.991, 6.073], [0.336, 3.741, 8.132], [8.829, 3.511, 2.899], [3.214, 2.256, 7.647], [7.634, 2.719, 7.18], [6.6, 5.677, 9.728], [8.058, 1.074, 4.531], [8.914, 9.512, 9.889], [6.205, 7.24, 6.038], [0.32, 6.276, 3.046], [8.336, 5.454, 7.151], [5.385, 2.842, 9.578], [6.189, 8.626, 8.646], [1.103, 3.898, 1.143], [4.355, 9.628, 6.386]], "Ta": [[1.746, 8.249, 0.204], [2.164, 1.44, 2.976]]}}, "run_times": ["a learned potential's quench at 7 K/ps in LAMMPS, 4 melts to a run, 4 runs (398 to 399 atoms): 3,534 to 5,071 s each on 4 vCPUs (AMD EPYC).", "a learned potential's quench of 6 small cells in LAMMPS (80 atoms): 227 s on 4 vCPUs (AMD EPYC).", "r²SCAN relaxation, 6 runs (79 to 80 atoms): 36 to 95 s each on 16 vCPUs (Intel Xeon).", "r²SCAN single point, 6 runs (79 to 80 atoms): 11 to 16 s each on 16 vCPUs (Intel Xeon).", "HSE06 single point, 6 runs (79 to 80 atoms): 17 to 39 s each on 16 vCPUs (Intel Xeon)."]}